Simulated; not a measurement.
{"formula": "Fr3Ag2F9", "space_group": "P-3m1", "property": "magnetic ground state among collinear orders", "method": {"name": "r²SCAN", "program": "dft", "known_error": "On insulators without a U in our tests, it told rightly whether a magnet has a net moment or is an antiferromagnet in 124 of 135, missed measured ordered moments by 0.4 μB on average, and gave an order to 9 of 22 that really have none."}, "notes": ["The moments are spins alone, and a site's is that within a sphere whose radius is about 0.4 of its atom's shortest bond.", "A label such as F2 counts that element's sites, in the structure's order.", "The values with spin–orbit coupling rest on a further run, with no atom moved and the spins started along c. All the others leave it out.", "Nearly all the compounds of Fr from which the hull is built are copies of like elements' compounds, so a missing competing phase is likelier than usual."], "caution": "Some of these results are doubtful; see the notes after them.", "values": {"magnetic_order": "antiferromagnetic", "kind_of_order_is_decided_in_this_method": true, "net_moment_μB_per_formula_unit": 0.0, "site_moments_μB": {"Ag": [0.76, -0.76], "F2": [0.23, -0.23]}, "with_spin_orbit": {"sizes_of_spin_moments_μB": {"Ag": 0.75, "F": {"from": 0.0, "to": 0.23}}}, "without_it_on_the_same_k_points": {"sizes_of_spin_moments_μB": {"Ag": 0.76, "F": {"from": 0.0, "to": 0.23}}}, "list_of_orders": [{"order": "the ground state's order (spins opposed in all of the Ag–Ag pairs at 4.29 Å and all at 6.87 Å)", "energy_meV_per_magnetic_atom": -216}, {"order": "spins opposed in all of the Ag–Ag pairs at 4.29 Å and none at 6.87 Å", "energy_meV_per_magnetic_atom": -216}, {"order": "spins opposed in 2/3 of the Ag–Ag pairs at 4.29 Å and 2/3 at 6.87 Å", "energy_meV_per_magnetic_atom": -148}, {"order": "spins opposed in 2/3 of the Ag–Ag pairs at 4.29 Å and 1/3 at 6.87 Å", "energy_meV_per_magnetic_atom": -148}, {"order": "no moments", "energy_meV_per_magnetic_atom": 0}]}, "structure": {"cell": {"a": 6.365, "c": 8.059}, "sites": [["Fr", "1a", 0, 0, 0], ["Fr", "2d", "1/3", "2/3", 0.3614], ["Ag", "2d", "1/3", "2/3", 0.8578], ["F", "3e", 0.5, 0, 0], ["F", "6i", 0.1845, 0.8155, 0.709]], "relaxed_in": "r²SCAN", "starting_structure": "a guess, made by putting other elements into another crystal's structure, with its cell estimated from like compounds, by learned potentials and a fit to DFT's volumes"}, "ground_state": {"method": "r²SCAN", "program": "dft", "energy_above_hull_meV_per_atom": 25}, "notes_on_the_results": {"notes": ["By their coarse meshes of k-points, the list's energies can be several meV off.", "Spins are opposed in all of the Ag–Ag pairs at 4.33 Å. The spins form alternating (001) layers, 2.3 to 5.8 Å apart. The pairs that F bridges at over 140° are Ag–F–Ag at 4.33 Å (180°), all opposed.", "This is the lowest state found from 12 collinear starts. The list's distances and energies, per Ag, are from rougher runs with fewer k-points, on the structure to which parallel spins first relaxed. With the two compared states relaxed and with the full k-points, this state lies 205 meV per Ag below parallel spins. The list leaves out further states, from −15.8 up. In the list, the state at 0 is a metal.", "Parallel spins gain 18.6 meV per Ag over the state without moments, to which they first led, when they are relaxed from the opposed order's symmetrised structure, with the net moment held at 4 μB in the primitive cell. That shifts atoms by up to 0.07 Å, and the gain includes any tilts or other moves that come with it. The comparison of the orders is with that state.", "Without a U, the gap in r²SCAN of a compound with moments on an open d shell can be several times too narrow."]}}